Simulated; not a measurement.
{"material": "amorphous Si₈₈Al₁₂ oxynitride with 19% N", "family": "silicate, aluminate and oxynitride glasses", "design": {"Al": 12, "Mg": 0, "Sr": 0, "La": 0, "Y": 0, "Sc": 0, "Ta": 0, "Ti": 0, "nitrogen": 19}, "nominal_atomic_percent": {"Si": 31.75, "Al": 4.33, "O": 51.78, "N": 12.14}, "method": "One small cell of this glass, which a learned potential quenched from the melt. r²SCAN in the DFT code relaxed the atoms without spin, in a cell whose volume the potential had set, and HSE06 was run on the result. A gap lies between a cell's highest filled and lowest empty levels at Γ, so tail and defect states count. The formation energy is from the elements' crystals and O₂ and N₂ molecules, with no correction. The quench is many orders of magnitude faster than any real melt's, and the glass has no hydrogen or pores, so a deposited film may be denser or lighter. This composition may crystallise, unmix or lose nitrogen when it is really melted.", "check_against_measurements": "None of these values has been checked against measurements.", "atoms_in_the_cell": {"Al": 4, "N": 10, "O": 41, "Si": 25}, "shows_crystalline_order": false, "formation_energy_ev_per_atom": -2.494, "r2scan_gap_ev": 4.194, "hse06_gap_ev": 5.164, "relaxation": {"converged": true, "steps": 4, "energy_change_ev": -0.085, "largest_force_left_ev_per_angstrom": 0.061}, "structure_from_the_learned_potential": {"cubic_cell_side_angstrom": 10.259, "positions_angstrom": {"Al": [[6.183, 10.111, 7.529], [0.941, 8.018, 1.32], [4.379, 2.747, 5.031], [1.154, 2.588, 6.012]], "N": [[2.915, 0.475, 1.383], [3.89, 7.435, 8.995], [4.191, 2.985, 0.732], [3.113, 9.627, 4.219], [6.341, 9.003, 9.02], [3.197, 1.773, 9.149], [0.66, 0.8, 9.839], [2.542, 4.725, 9.142], [6.277, 4.56, 1.945], [7.57, 4.324, 7.672]], "O": [[5.042, 3.741, 8.54], [8.152, 8.563, 3.905], [4.822, 1.087, 5.346], [7.298, 6.619, 5.611], [6.58, 2.198, 1.999], [1.049, 4.322, 3.223], [8.083, 0.533, 10.198], [8.859, 3.515, 2.659], [0.993, 6.346, 7.789], [0.124, 2.353, 4.632], [0.602, 2.047, 2.005], [4.533, 9.396, 6.919], [7.59, 9.103, 6.456], [6.422, 1.593, 7.642], [5.509, 3.591, 6.015], [5.973, 6.569, 7.767], [10.174, 8.128, 6.209], [5.14, 7.051, 2.533], [5.672, 8.779, 4.773], [7.658, 6.631, 2.324], [9.357, 9.683, 8.219], [2.393, 9.557, 8.525], [2.592, 7.84, 6.502], [1.424, 1.264, 7.087], [9.064, 2.156, 8.41], [9.972, 4.569, 9.231], [3.489, 5.855, 1.019], [4.38, 3.038, 3.362], [2.627, 3.517, 5.23], [9.55, 8.022, 1.564], [7.086, 9.08, 1.524], [8.512, 7.024, 7.86], [2.582, 7.927, 2.273], [1.477, 7.107, 10.248], [5.372, 0.492, 0.375], [3.249, 5.687, 3.674], [0.765, 3.879, 7.043], [0.994, 9.696, 2.145], [1.244, 5.981, 5.197], [6.155, 6.627, 0.124], [7.989, 3.531, 0.105]], "Si": [[4.438, 9.81, 5.144], [1.217, 0.824, 1.192], [6.734, 9.894, 0.169], [8.978, 8.467, 7.26], [6.264, 6.201, 1.682], [3.699, 3.438, 9.388], [2.831, 6.318, 9.846], [2.661, 9.613, 2.692], [8.656, 3.673, 8.889], [3.332, 8.515, 7.766], [9.324, 0.751, 9.181], [0.056, 3.025, 3.182], [1.166, 7.075, 6.376], [6.142, 3.219, 7.438], [8.166, 8.149, 2.316], [2.06, 4.852, 4.362], [1.903, 0.847, 8.552], [7.589, 3.458, 1.664], [5.627, 7.436, 9.093], [1.02, 4.805, 8.298], [7.372, 6.019, 7.188], [3.613, 6.608, 2.424], [5.23, 3.214, 2.045], [7.128, 8.175, 5.089], [4.001, 1.316, 0.378]]}}, "structure_relaxed_by_dft": {"cubic_cell_side_angstrom": 10.259, "positions_angstrom": {"Al": [[6.169, 10.133, 7.541], [0.923, 8.038, 1.297], [4.408, 2.755, 5.028], [1.157, 2.563, 5.994]], "N": [[2.911, 0.495, 1.399], [3.894, 7.431, 8.975], [4.228, 2.972, 0.731], [3.109, 9.651, 4.226], [6.349, 9.012, 9.021], [3.205, 1.765, 9.145], [0.664, 0.777, 9.825], [2.538, 4.723, 9.149], [6.27, 4.567, 1.924], [7.563, 4.326, 7.689]], "O": [[5.037, 3.75, 8.549], [8.147, 8.55, 3.902], [4.836, 1.088, 5.381], [7.319, 6.622, 5.623], [6.598, 2.212, 2.022], [1.056, 4.33, 3.202], [8.091, 0.53, 10.218], [8.861, 3.529, 2.657], [0.979, 6.32, 7.786], [0.135, 2.346, 4.605], [0.6, 2.056, 1.978], [4.53, 9.395, 6.918], [7.587, 9.098, 6.454], [6.395, 1.605, 7.669], [5.524, 3.607, 6.016], [5.98, 6.571, 7.764], [10.178, 8.125, 6.234], [5.126, 7.067, 2.53], [5.675, 8.784, 4.778], [7.648, 6.624, 2.319], [9.331, 9.688, 8.219], [2.398, 9.549, 8.517], [2.576, 7.833, 6.502], [1.463, 1.238, 7.063], [9.075, 2.155, 8.421], [9.973, 4.56, 9.235], [3.497, 5.873, 1.0], [4.397, 3.024, 3.359], [2.632, 3.508, 5.22], [9.529, 8.034, 1.55], [7.069, 9.067, 1.534], [8.518, 7.02, 7.876], [2.555, 7.929, 2.255], [1.482, 7.134, 10.228], [5.374, 0.487, 0.395], [3.246, 5.69, 3.661], [0.78, 3.842, 7.05], [0.982, 9.706, 2.154], [1.242, 5.973, 5.194], [6.138, 6.642, 0.127], [7.988, 3.505, 0.106]], "Si": [[4.44, 9.819, 5.147], [1.218, 0.832, 1.179], [6.736, 9.898, 0.186], [8.962, 8.463, 7.266], [6.249, 6.205, 1.682], [3.705, 3.436, 9.409], [2.826, 6.324, 9.83], [2.644, 9.621, 2.701], [8.659, 3.673, 8.901], [3.334, 8.507, 7.756], [9.315, 0.749, 9.189], [0.058, 3.037, 3.16], [1.158, 7.061, 6.379], [6.13, 3.232, 7.448], [8.152, 8.144, 2.317], [2.061, 4.84, 4.356], [1.92, 0.837, 8.54], [7.589, 3.469, 1.667], [5.633, 7.44, 9.087], [1.021, 4.777, 8.295], [7.383, 6.015, 7.201], [3.6, 6.624, 2.417], [5.25, 3.215, 2.053], [7.127, 8.168, 5.095], [4.002, 1.315, 0.386]]}}, "run_times": ["a learned potential's quench at 7 K/ps in LAMMPS, 4 melts to a run, 4 runs (399 to 402 atoms): 4,219 to 6,765 s each on 4 vCPUs (AMD EPYC).", "a learned potential's quench of 6 small cells in LAMMPS (80 atoms): 393 s on 4 vCPUs (AMD EPYC).", "r²SCAN relaxation, 6 runs (78 to 80 atoms): 20 to 34 s each on 16 vCPUs (Intel Xeon).", "r²SCAN single point, 6 runs (78 to 80 atoms): 6 to 9 s each on 16 vCPUs (Intel Xeon).", "HSE06 single point, 6 runs (78 to 80 atoms): 15 to 27 s each on 16 vCPUs (Intel Xeon)."]}